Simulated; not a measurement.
{"material": "I4₁/a CaWO₄(001) on Pnma LaBO₃(101)", "family": "junctions of semiconductors and insulators", "design": {"substrate": "LaBO3", "film": "CaWO4", "fit": 1}, "method": "One abrupt interface between two stoichiometric slabs in vacuum, at 0 K, with the film strained to the substrate. Indices are on the axes of each space group's standard setting. Each crystal was relaxed beforehand in r²SCAN+rVV10 in VASP. The learned potential PET-MAD ranked its faces and endings, and with D3 chose the arrangement, and but for magnetic metals and some other magnets set the film's thinning and inner displacements and each slab's far face, which DFT holds as they are. r²SCAN+rVV10 in our DFT code (PAW, 480 eV, dipole correction) relaxed up to 6 Å on each side of the interface, and the same atoms of each slab alone, for up to three pairs of endings. The values are those of the pair with the highest work of separation less the cost of its two cuts, which is the potential's less what the bare slabs gain in DFT. Band edges are those of the unstrained bulk crystals in HSE06, plus any spin–orbit shift from r²SCAN in VASP, lined up by the atoms' potentials in each slab's middle, and followed to the interface along any field there.", "check_against_measurements": {"summary": "The valence offsets were compared with published measurements on 103 pairs, whatever face was measured, and the conduction offsets on 40, many of them derived from measured gaps. They were 0.91 and 0.93 eV off (root mean square). Half of the valence offsets were within 0.38 eV, but 19 missed by over 1 eV, and the worst by 3.9 eV. Sorted afterwards, those with a face that is said to be made neutral by a partly filled plane, or with a warning of a field, did no better than predicting no change, and those with a gap of over 6 eV were about 1.2 eV off. The work and the dipole are unchecked. About a fifth of the library was added after this comparison: most of its magnets, ordered alloys and semimetals, every crystal of over 24 atoms, and those with Pr, Nd or a noble gas.", "properties": {"valence offset": {"bar": "missed, with a mean error in a change of 0.92 eV, against a bar of 0.35 and 1.76 for predicting no change", "least_change_taken_as_resolved": "0.95 eV"}, "conduction offset": {"bar": "missed, with a mean error in a change of 0.70 eV, against a bar of 0.35 and 1.42 for predicting no change", "least_change_taken_as_resolved": "0.95 eV"}}}, "known_limit": "Our DFT code often warns that a k-mesh, which is shifted off Γ, lacks the crystal's symmetry. For 107 bulk crystals with that warning, the HSE06 gaps were within 0.1 eV of VASP's. Its effect on the slabs is untested.", "warnings": ["Nothing tests how far the two crystals would react in time, or whether this interface could be grown. Other faces, endings or oxygen contents can give very different values."], "substrate": {"formula": "LaBO3", "space_group": "Pnma", "lattice_lengths_A": [5.806, 5.108, 8.235], "face": "(101)", "cells_in_the_ending": 1, "outer_planes_before_relaxing": "O₂, LaB at 0.4 Å, LaO₂ at 0.9 Å, BO at 1.2 Å", "on_the_relaxed_bare_face": "each element's outermost atom lies at a depth of 0.0 Å for O, 0.3 Å for B and 0.5 Å for La", "hse06_gap_eV": 6.73, "r2scan_rvv10_gap_without_spin_orbit_coupling_eV": 5.33, "spin_orbit_coupling_included": true, "bare_ionisation_energy_eV": 6.79, "bare_electron_affinity_eV": 0.05}, "film": {"formula": "CaWO4", "space_group": "I4_1/a", "lattice_lengths_A": [5.222, 5.222, 11.258], "face": "(001)", "cells_in_the_ending": 1, "outer_planes_before_relaxing": "O₂, CaW at 1.0 Å, O₂ at 2.0 Å, O₂ at 2.8 Å", "on_the_relaxed_bare_face": "each element's outermost atom lies at a depth of 0.0 Å for O, 1.0 Å for Ca and 1.0 Å for W", "note": "The lattice lengths are the unstrained crystal's, and the bare levels the strained film's.", "hse06_gap_eV": 5.58, "r2scan_rvv10_gap_without_spin_orbit_coupling_eV": 4.54, "spin_orbit_coupling_included": true, "bare_ionisation_energy_eV": 8.58, "bare_electron_affinity_eV": 3.0}, "fit": "2 cells of CaWO₄(001) on 1 of LaBO₃(101), with [100] along [010], in 51.5 Å² and 164 atoms; the film is strained by −2.2% and −3.5% in the plane and +2.6% along its normal", "values": {"valence_offset_eV": -0.51, "conduction_offset_eV": -1.66, "work_of_separation_J_per_m2": 0.93, "shortest_distance_across_A": 2.43, "interface_dipole_eV": 1.29, "alignment": "staggered (type II), with the lower conduction edge in CaWO₄ and the higher valence edge in LaBO₃"}, "standard_errors": {}, "definitions": {"valence_offset_eV": "The film's valence edge less the substrate's.", "conduction_offset_eV": "The film's conduction edge less the substrate's.", "work_of_separation_J_per_m2": "The energy to part the interface into two relaxed slabs, with the film still strained.", "shortest_distance_across_A": "The shortest distance between an atom of the substrate and one of the film.", "interface_dipole_eV": "How far joining raises the film's levels against the substrate's, from where a common vacuum level puts them."}, "search": ["the learned potential PET-MAD, with D3's dispersion, relaxed 32 placings, and has a work of separation of 0.94 J/m² for this one", "LaBO₃ ends, before relaxing and in one cell of its face, in O₂, LaB at 0.4 Å, LaO₂ at 0.9 Å, BO at 1.2 Å", "CaWO₄ ends, before relaxing and in one cell of its face, in O₂, CaW at 1.0 Å, O₂ at 2.0 Å, O₂ at 2.8 Å"], "other_endings": [], "bonding": "shortest distance across 2.43 Å (Ca–O, the film's atom first); contacts within 1.17 times their covalent radii and 0.7 Å of both atoms' shortest: Ca–O 5.8 per nm² at 2.43–2.47 Å, O–La 5.8 per nm² at 2.52–2.56 Å", "structure": {"cell_A": [[5.108, 0.0, 0.0], [0.0, 10.076, 0.0], [0.0, 0.0, 51.84]], "symbols": "O O La B O O La O B O O B O La O O B La O O O O La B O O La O B O O B O La O O B La O O O O La B O O La O B O O B O La O O B La O O O O La B O O La O B O O B O La O O B La O O O O Ca W O O O O Ca W O O O O Ca W O O O O Ca W O O O O Ca W O O O O Ca W O O O O Ca W O O O O Ca W O O O O Ca W O O O O Ca W O O O O Ca W O O O O Ca W O O O O Ca W O O O O Ca W O O", "substrate_atoms": 80, "positions_from_the_learned_potential_A": [[5.05, 9.9, 6.57], [2.61, 9.91, 6.57], [1.27, 1.94, 7.03], [3.83, 0.33, 6.91], [0.1, 4.09, 7.37], [2.45, 4.07, 7.4], [1.28, 8.26, 7.68], [3.84, 1.51, 7.66], [1.27, 4.73, 7.63], [3.83, 7.54, 8.24], [1.28, 5.94, 8.3], [3.83, 8.57, 9.14], [1.28, 1.77, 9.32], [3.83, 5.21, 9.06], [5.02, 9.14, 9.55], [2.65, 9.14, 9.55], [1.28, 2.99, 9.99], [3.83, 1.37, 10.09], [0.09, 3.54, 10.39], [2.46, 3.53, 10.4], [5.02, 6.49, 11.22], [2.64, 6.49, 11.22], [1.28, 8.62, 11.57], [3.83, 7.04, 11.64], [0.09, 0.85, 12.06], [2.46, 0.85, 12.06], [1.28, 4.75, 12.36], [3.83, 8.2, 12.36], [1.28, 1.44, 12.44], [3.83, 4.14, 13.05], [1.28, 2.51, 13.3], [3.83, 5.21, 13.91], [1.28, 8.52, 13.99], [3.83, 1.9, 13.99], [5.02, 5.8, 14.29], [2.64, 5.8, 14.29], [1.28, 9.69, 14.71], [3.83, 8.07, 14.8], [0.09, 0.17, 15.13], [2.46, 0.17, 15.13], [5.02, 3.14, 15.97], [2.64, 3.14, 15.97], [1.28, 5.31, 16.3], [3.83, 3.69, 16.39], [0.09, 7.59, 16.8], [2.46, 7.59, 16.8], [1.28, 1.41, 17.1], [3.83, 4.86, 17.11], [1.28, 8.17, 17.19], [3.83, 0.8, 17.8], [1.28, 9.24, 18.05], [3.83, 1.87, 18.66], [1.28, 5.18, 18.73], [3.83, 8.63, 18.74], [5.02, 2.45, 19.04], [2.64, 2.45, 19.04], [1.27, 6.34, 19.47], [3.84, 4.74, 19.57], [0.08, 6.89, 19.87], [2.46, 6.87, 19.91], [5.0, 9.82, 20.75], [2.64, 9.88, 20.58], [1.29, 1.96, 21.05], [3.81, 0.34, 21.05], [0.14, 4.28, 21.57], [2.52, 4.23, 21.64], [1.29, 8.14, 21.97], [3.81, 1.56, 21.69], [1.33, 4.82, 22.01], [3.88, 7.42, 22.67], [1.33, 5.85, 22.9], [3.88, 8.63, 23.35], [1.21, 2.01, 23.45], [3.9, 5.23, 23.52], [5.03, 9.16, 23.85], [2.73, 9.37, 23.39], [1.36, 3.03, 24.39], [3.91, 1.29, 24.05], [0.25, 3.77, 24.74], [2.63, 3.21, 24.91], [5.02, 4.72, 45.27], [3.27, 7.43, 45.27], [1.6, 6.07, 44.27], [4.15, 8.59, 44.28], [2.87, 4.43, 43.35], [0.32, 7.71, 43.36], [0.28, 5.23, 42.4], [2.91, 6.91, 42.4], [1.59, 8.59, 41.45], [4.15, 6.07, 41.43], [3.34, 4.83, 40.45], [4.97, 7.3, 40.44], [2.42, 7.29, 39.54], [0.78, 4.83, 39.53], [4.15, 8.59, 38.53], [1.59, 6.07, 38.54], [0.33, 6.84, 37.54], [2.85, 5.3, 37.54], [2.85, 7.82, 36.63], [0.33, 4.32, 36.63], [4.15, 6.07, 35.64], [1.59, 8.59, 35.63], [0.78, 7.35, 34.64], [2.42, 4.77, 34.63], [4.97, 4.77, 33.76], [3.33, 7.35, 33.75], [1.59, 6.07, 32.75], [4.15, 8.59, 32.76], [2.89, 4.32, 31.76], [0.3, 7.82, 31.76], [0.32, 5.29, 30.79], [2.88, 6.84, 30.82], [1.6, 8.57, 29.91], [4.15, 6.07, 29.84], [3.38, 4.84, 28.81], [4.94, 7.3, 28.84], [2.37, 7.43, 27.92], [0.86, 4.81, 27.72], [4.17, 8.58, 27.0], [1.61, 6.19, 26.87], [0.39, 6.99, 25.89], [2.99, 5.68, 25.86], [5.02, 9.76, 45.27], [3.27, 2.39, 45.27], [1.6, 1.03, 44.27], [4.15, 3.55, 44.28], [2.87, 9.46, 43.35], [0.32, 2.67, 43.36], [0.28, 0.19, 42.4], [2.91, 1.87, 42.4], [1.59, 3.55, 41.45], [4.15, 1.03, 41.43], [3.34, 9.87, 40.45], [4.97, 2.26, 40.44], [2.42, 2.25, 39.54], [0.78, 9.87, 39.53], [4.15, 3.55, 38.53], [1.59, 1.03, 38.54], [0.33, 1.8, 37.54], [2.85, 0.26, 37.54], [2.85, 2.78, 36.63], [0.33, 9.36, 36.63], [4.15, 1.03, 35.64], [1.59, 3.55, 35.63], [0.78, 2.32, 34.64], [2.42, 9.81, 34.63], [4.97, 9.81, 33.76], [3.33, 2.31, 33.75], [1.59, 1.03, 32.75], [4.15, 3.55, 32.76], [2.89, 9.35, 31.76], [0.3, 2.78, 31.76], [0.27, 0.25, 30.84], [2.88, 1.83, 30.8], [1.61, 3.58, 29.81], [4.15, 1.05, 29.84], [3.28, 9.93, 28.83], [4.98, 2.29, 28.86], [2.41, 2.33, 27.9], [0.74, 9.78, 28.1], [4.12, 3.62, 26.85], [1.57, 0.95, 27.14], [0.21, 1.53, 26.16], [2.74, 0.15, 26.07]], "relaxed_positions_A": [[5.05, 9.9, 6.57], [2.61, 9.91, 6.57], [1.27, 1.94, 7.03], [3.83, 0.33, 6.91], [0.1, 4.09, 7.37], [2.45, 4.07, 7.4], [1.28, 8.26, 7.68], [3.84, 1.51, 7.66], [1.27, 4.73, 7.63], [3.83, 7.54, 8.24], [1.28, 5.94, 8.3], [3.83, 8.57, 9.14], [1.28, 1.77, 9.32], [3.83, 5.21, 9.06], [5.02, 9.14, 9.55], [2.65, 9.14, 9.55], [1.28, 2.99, 9.99], [3.83, 1.37, 10.09], [0.09, 3.54, 10.39], [2.46, 3.53, 10.4], [5.02, 6.49, 11.22], [2.64, 6.49, 11.22], [1.28, 8.62, 11.57], [3.83, 7.04, 11.64], [0.09, 0.85, 12.06], [2.46, 0.85, 12.06], [1.28, 4.75, 12.36], [3.83, 8.2, 12.36], [1.28, 1.44, 12.44], [3.83, 4.14, 13.05], [1.28, 2.51, 13.3], [3.83, 5.21, 13.91], [1.28, 8.52, 13.99], [3.83, 1.9, 13.99], [5.02, 5.8, 14.29], [2.64, 5.8, 14.29], [1.28, 9.69, 14.71], [3.83, 8.07, 14.8], [0.09, 0.17, 15.13], [2.46, 0.17, 15.13], [5.02, 3.14, 15.97], [2.64, 3.14, 15.97], [1.28, 5.31, 16.3], [3.83, 3.69, 16.39], [0.09, 7.59, 16.8], [2.46, 7.59, 16.8], [1.28, 1.41, 17.1], [3.83, 4.86, 17.11], [1.28, 8.17, 17.19], [3.83, 0.8, 17.8], [1.28, 9.24, 18.05], [3.83, 1.87, 18.66], [1.28, 5.18, 18.73], [3.83, 8.63, 18.74], [5.02, 2.45, 19.04], [2.64, 2.45, 19.04], [1.27, 6.33, 19.48], [3.84, 4.72, 19.55], [0.07, 6.88, 19.87], [2.44, 6.87, 19.94], [5.0, 9.8, 20.87], [2.64, 9.87, 20.57], [1.28, 1.96, 21.05], [3.79, 0.32, 21.09], [0.17, 4.28, 21.56], [2.55, 4.21, 21.65], [1.31, 8.1, 21.91], [3.78, 1.55, 21.71], [1.36, 4.8, 22.0], [3.99, 7.49, 22.79], [1.37, 5.86, 22.88], [3.79, 8.63, 23.56], [1.19, 1.97, 23.46], [3.94, 5.26, 23.51], [4.73, 9.12, 24.42], [2.66, 9.37, 23.33], [1.31, 2.97, 24.42], [3.83, 1.3, 24.08], [0.21, 3.75, 24.71], [2.55, 3.12, 25.02], [5.04, 4.72, 45.18], [3.29, 7.43, 45.18], [1.62, 6.07, 44.18], [4.17, 8.59, 44.19], [2.89, 4.43, 43.26], [0.34, 7.72, 43.27], [0.3, 5.23, 42.31], [2.93, 6.92, 42.31], [1.61, 8.59, 41.35], [4.17, 6.07, 41.34], [3.35, 4.83, 40.36], [4.99, 7.31, 40.35], [2.44, 7.3, 39.45], [0.8, 4.84, 39.44], [4.17, 8.59, 38.44], [1.61, 6.07, 38.45], [0.35, 6.84, 37.45], [2.87, 5.31, 37.45], [2.87, 7.82, 36.54], [0.35, 4.32, 36.54], [4.17, 6.07, 35.55], [1.61, 8.59, 35.54], [0.8, 7.36, 34.55], [2.44, 4.78, 34.54], [4.99, 4.78, 33.67], [3.35, 7.36, 33.66], [1.61, 6.07, 32.66], [4.17, 8.59, 32.67], [2.91, 4.32, 31.67], [0.32, 7.83, 31.67], [0.33, 5.29, 30.73], [2.92, 6.86, 30.76], [1.61, 8.57, 29.81], [4.18, 6.08, 29.76], [3.38, 4.86, 28.74], [4.98, 7.29, 28.74], [2.41, 7.44, 27.84], [0.88, 4.78, 27.73], [4.21, 8.62, 26.78], [1.64, 6.14, 26.86], [0.42, 6.87, 25.84], [3.0, 5.62, 25.82], [5.04, 9.76, 45.18], [3.29, 2.39, 45.18], [1.62, 1.03, 44.18], [4.17, 3.55, 44.19], [2.89, 9.47, 43.26], [0.34, 2.68, 43.27], [0.3, 0.2, 42.31], [2.93, 1.88, 42.31], [1.61, 3.55, 41.35], [4.17, 1.03, 41.34], [3.35, 9.87, 40.36], [4.99, 2.27, 40.35], [2.44, 2.26, 39.45], [0.8, 9.88, 39.44], [4.17, 3.55, 38.44], [1.61, 1.03, 38.45], [0.35, 1.8, 37.45], [2.87, 0.27, 37.45], [2.87, 2.78, 36.54], [0.35, 9.36, 36.54], [4.17, 1.03, 35.55], [1.61, 3.55, 35.54], [0.8, 2.32, 34.55], [2.44, 9.81, 34.54], [4.99, 9.82, 33.67], [3.35, 2.32, 33.66], [1.61, 1.03, 32.66], [4.17, 3.55, 32.67], [2.91, 9.36, 31.67], [0.32, 2.79, 31.67], [0.26, 0.23, 30.8], [2.93, 1.84, 30.76], [1.63, 3.58, 29.75], [4.16, 1.03, 29.77], [3.27, 9.92, 28.77], [5.03, 2.27, 28.81], [2.46, 2.31, 27.94], [0.7, 9.8, 28.09], [4.12, 3.61, 26.82], [1.53, 1.0, 27.15], [0.16, 1.58, 26.17], [2.64, 0.17, 26.05]], "largest_force_eV_per_A": 0.077}, "run_times": ["structure search with the learned potential PET-MAD and D3 (164 atoms): 329 s on 16 vCPUs (AMD EPYC).", "r²SCAN+rVV10 potentials and edges of a bulk crystal in our DFT code, 2 runs (12 to 20 atoms): 8 to 9 s each on 16 vCPUs (AMD EPYC, Intel Xeon).", "HSE06 band edges of a bulk crystal in our DFT code, 2 runs (12 to 20 atoms): 14 s each on 16 vCPUs (AMD EPYC).", "r²SCAN+rVV10 relaxation of a slab in our DFT code, 3 runs (80 to 164 atoms): 48 to 921 s each on 16 vCPUs (Intel Xeon).", "r²SCAN+rVV10 single point of a slab in our DFT code, 3 runs (80 to 164 atoms): 25 to 239 s each on 16 vCPUs (Intel Xeon)."]}